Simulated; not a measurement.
{"film": "amorphous In–Ga–Zn oxide (In:Ga:Zn = 4:1:1)", "defect": "an added N₂ molecule", "series": "N₂ molecules in amorphous In–Ga–Zn oxide (In:Ga:Zn = 4:1:1), from site to site", "method": "Plane-wave PAW DFT in our DFT code, at the one k-point (¼, ¼, ¼) and at the film's own fixed lattice. r²SCAN found the structures, with the middle of a smooth cutoff at 330 eV in the searches and then at 540 eV. HSE06, DD-PBE0 and HISS are single points at those structures, at 510 eV. DD-PBE0 has 1/ε∞ = 0.257 of exact exchange, by the film's calculated ε∞, and HISS is a double range-separated hybrid. An even number of electrons was relaxed without spin, and then tested for a lower magnetic state in r²SCAN, but not in the hybrids. \"HSE06, relaxed\" is no single point, but has each structure converged again in HSE06. At each charge DFT relaxed starting structures about the site. Where a first round of those gave a form of the wanted sort, with an even number of electrons, a learned potential proposed more. The lowest form of that sort was taken, which needn't be the lowest in the cell. Where hops were searched, it then settled, step by step, into any lower minimum that it reaches with its charge kept, either over less than 0.2 eV or, if that minimum is no hop away, by a way no higher than its lowest hop. The film wasn't annealed about it. Only whole, neutral N₂ was searched. The first starts lay within about 3.5 Å of the chosen O, and were followed wherever they relaxed to. No dispersion correction was added, which would lower a molecule's energy in the film. Its turning and rattling are treated as harmonic vibrations, which is crude in a wide void. A formation energy counts from the free molecule at rest. The edges are from a 2×2×2 mesh through Γ. Electrons that spread over more than a quarter of the atoms are the band's, and give no value. Atoms' charges and spins, lengths and harmonic wavenumbers are r²SCAN's, the last with all but the defect's own atoms held. A free energy adds the ideal gases, those atoms' modes and an O₂'s spin states, less the chosen O's three modes for each O of the film that those atoms include or replace, and no other change in the film's vibrations or edges. To see whether the glass itself had relaxed, each of r²SCAN's forms was undone and relaxed, which can miss a gain. A form one hop away wasn't, and may include one. It's the end of a hop that was recorded, and others may end lower. In, Ga and Zn count as bonded to O, F or N within 2.65, 2.35 and 2.5 Å, and to Cl within 0.35 more. Two anions are bonded within 2.1 Å, or 2.3 with Cl. A metal's count of O leaves out an added O₂. Its bond to O is broken or made if it passes that length by 0.15 Å on both sides. Coordinates are in Å from the middle of the defect's anions, or from the O that has most of a lone hole, as are a form's distances to the chosen site and to other forms. The film's change leaves out any atom that is added or taken out, with its bonds.", "film's_making": "The film is modelled by 7 cubic, periodic and stoichiometric cells of 174 atoms, with no surface and no hydrogen of their own. A learned potential cooled each from a melt, at 10 K/ps from 1,900 to 700 K, at no pressure. 1 more of this film's cells was dropped for beginning to crystallise. r²SCAN relaxed the cells to zero pressure, though a cube keeps a shear stress of about 1 GPa, and aged them: it put a vacancy (neutral, and +2) or a proton at each O, or a hydride beside each metal atom, relaxed, undid that and relaxed again, and kept any form that was over 0.04 eV lower with no O–O or metal–metal bond. A wider search can still find lower ones. A sputtered or ALD film isn't made so, and its structure may differ.", "known_errors": "At 30 sites of ten such defects in three compositions, r²SCAN's search was repeated with up to twice the starts and other random shakes. Of their 55 forms, 51 kept their energy within 0.05 eV. The other four differed by 0.3 to 0.5 eV (20 to 35% of r²SCAN's mean gap), two each way, so a search can miss a lower form. In cells four times as large, relaxed again in r²SCAN at the lower cutoff and with no new search, 55 formation energies moved by 0.13 eV, and 39 levels by 0.12 (root mean squares; both about 9% of that gap). Those of charged added O, of two holes and of two trapped electrons moved by up to 0.5. At the same structures, 16 r²SCAN levels differed in VASP by 0.04 eV, and 47 formation energies by 0.08 (root mean squares; 3 and 6% of that gap).", "lab_check": "No energy or level of this defect in an amorphous film was compared with a measurement, so those and their trends with composition are unchecked.", "cell": {"atoms": "In48 Ga12 Zn12 O102", "side_Å": 13.16, "film's_density_g/cm³": 6.37}, "site": "cell 1, site 143, an O that was chosen beside its cell's widest void, though its defect then led to a lower form of the cell", "cell's_gap_eV": {"r²SCAN": 1.18, "HSE06": 2.18, "DD-PBE0": 2.94, "HISS": 3.11, "HSE06, relaxed": 2.25}, "charges": [{"charge": "0", "starting_structures": "45", "it_is": "an N₂ molecule", "bonds": ["N–N at 1.094 Å"], "its_anions": [{"atom": "N", "its_metals_(and_how_many_O_each_has)": "In at 2.43 Å (4 O)", "Bader_charge_e": -0.06}, {"atom": "N", "its_metals_(and_how_many_O_each_has)": "none", "Bader_charge_e": -0.05}], "from_the_chosen_site_Å": 2.38, "film's_change": {"furthest_move": "Zn by 1.05 Å", "move_over_0.5_Å": "2 Zn, 5 O and 1 In", "bonds_broken": "3 In–O and 4 Zn–O", "bonds_made": "1 In–O and 4 Zn–O"}, "atoms_within_3.5_Å_xyz": "N -0.40 -0.33 -0.17; N 0.40 0.33 0.17; O -1.66 -0.66 1.98; O -1.08 0.18 -2.44; O 0.64 -2.62 0.63; O -0.83 2.60 0.85; In -2.45 -1.56 0.26; O 3.02 -0.48 -0.15; Zn 2.51 1.55 -0.87; O 0.88 2.34 -1.78; In 2.50 -0.25 1.80; Zn 2.17 -1.46 -1.66; In -1.09 2.83 -1.20; O 2.60 1.90 1.12; In -0.38 -2.32 2.49", "its_own_atoms'_wavenumbers_cm⁻¹": [2369, 315, 234, 211, 167, 150], "formation_energy_eV": {"r²SCAN": 1.3, "HSE06": 1.47, "DD-PBE0": 1.44, "HISS": 1.03, "HSE06, relaxed": 1.48}, "to_add_for_a_free_energy_eV": {"against": "1 bar of N₂"}}], "repeats": [{"method": "r²SCAN in VASP 6.6.1, with its usual PAW potentials (In_d, Ga_d, Zn, O and N), at 600 eV and at the same k-point and structures. Where a filled level lies within 0.5 eV of the conduction edge, the lower of a singlet and a triplet is taken. A charged cell's PBEsol start warns of BRMIX, as it begins from neutral atoms. The gases, the alignment, the gap and the edge are VASP's own, the last two from a run at Γ alone.", "cell's_gap_eV": 1.17, "formation_energy_by_charge_eV": {"0": 1.46}}], "notes": ["Adding this defect and undoing it lowered the cell by 0.16 eV in r²SCAN, so the search began again from the lower cell, in which the chosen O may have moved, and all values are counted from that."], "note_on_the_runs": "A run of rough relaxations has up to four, with the time of all and the steps of the longest.", "run_times": ["rough r²SCAN relaxations of a search, in our DFT code, 23 runs (174 to 176 atoms): 65 to 943 s each on 4 vCPUs (AMD EPYC, Intel Xeon).", "relaxations with a learned potential, and not DFT, 2 runs (176 atoms): 11 s each on one shared H100.", "r²SCAN relaxation and single point, in our DFT code, 3 runs (174 to 176 atoms): 278 to 785 s each on 8 vCPUs (AMD EPYC, Intel Xeon).", "single points in HSE06, DD-PBE0, HISS, with the search for lower states, in our DFT code, 2 runs (174 to 176 atoms): 44 to 64 s each on one H100.", "HSE06 relaxation and single point, in our DFT code, 2 runs (174 to 176 atoms): 23 to 30 s each on one H100.", "r²SCAN force constants by finite differences, in our DFT code, 2 runs (174 to 176 atoms): 231 to 374 s each on 8 vCPUs (AMD EPYC).", "the molecule N₂ in each method, with its modes, in our DFT code (2 atoms): 248 s on 8 vCPUs (Intel Xeon).", "rough r²SCAN relaxations of a search, in our DFT code (174 atoms): 38 s on 8 vCPUs (AMD EPYC).", "single points in r²SCAN, HSE06, DD-PBE0, HISS, with the search for lower states, in our DFT code (174 atoms): 138 s on one H100.", "single points in HSE06, with the search for lower states, in our DFT code (174 atoms): 46 s on one H100.", "r²SCAN relaxation and single point, in our DFT code (174 atoms): 14 s on one H200."]}